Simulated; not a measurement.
{"reaction": "Pt(MeCp)(CH3)3 + CH3C(O)OH → Pt(CH3C(O)O)(CH3)3 + MeCpH", "what": "Protolysis in the gas: the CH3C(O)O of CH3C(O)OH takes the place of MeCp on Pt, and that leaves with its H.", "abbreviations": {"MeCpH": "1-methylcyclopentadiene, C6H8", "MeCp": "methylcyclopentadienyl, C6H7", "CH3C(O)O": "acetate"}, "about": "One reaction of two uncharged molecules in the gas. The first is a precursor for atomic layer or chemical vapour deposition, a fragment of one or the product of its earlier exchanges, and the other a co-reactant, etchant, by-product or radical that it may meet. Such reactions run where doses overlap, and are only analogues of those on a surface. The reaction was listed by rule, so the same pair may react faster in another way, and its molecules may never have been made. Each is taken as a monomer, though some, such as BH3 and many of Al's, dimerise. Formulas show which atoms are joined, and no multiple bonds.", "method": {"program": "PySCF 2.15.1, in Gaussian basis sets with density fitting. Elements beyond Kr have scalar-relativistic core potentials, and lighter ones no relativity.", "search": "The learned potential OrbMol-v2 searched each molecule's shapes, conformers and spins. It sought the path from random guesses with the bonds half made, and by drawing the free molecules together, and followed each saddle down on both sides. Isomers of one complex are taken to interconvert freely.", "structures": "The lowest few forms of each molecule and the lowest path's saddles were relaxed in ωB97X-D3(BJ), in def2-TZVP with def2-SVP on C and H. So were that path's intermediates, and the reactants' complex and the deepest one where the potential binds them by over 34 kJ/mol, in one whole spin. That functional also gave the harmonic vibrations (by finite differences), the dipoles, the Mayer bond orders and the Hirshfeld charges, whose free atoms are spherical, spin-restricted Hartree–Fock ones.", "energies": "Single points on those structures in def2-TZVPD, with no counterpoise correction. ωB97M-V is the main method, and each molecule has the spin that is lowest in it. Open shells are unrestricted, and so is a singlet saddle, pair's complex or molecule with a partly filled d shell, where ωB97X-D3(BJ) finds that lower. Those states were tested for stability only in that functional, from which the others start. The d⁰ molecules of Cr, Ru and Os were tested too, unless a doubt says otherwise, but are taken as open shells only where all four functionals prefer that by 8 kJ/mol or more, since exact exchange favours it. Other singlet molecules are restricted and untested. r²SCAN has no exact exchange, and usually puts barriers too low. Spin–orbit coupling is left out, but for the levels of free O, OH and halogen atoms, which are from separate first-order PBE0 runs in our DFT code.", "thermal_terms": "Ideal gases at 1 bar, of rigid rotors with unscaled harmonic vibrations, each in one conformer. The entropy of modes under about 100 cm⁻¹ is damped by Grimme's formula. All the methods share these terms.", "rates": "Transition-state theory from the free reactants over each saddle, with Eckart's tunnelling. That is in series with their meeting, as hard spheres 5 Å across, and with the products' parting, by detailed balance with such a meeting (or for a single product, with its falling apart at kT/h). They're forward rates, in the limit of high pressure, with any complex in a steady state. An error of 10 kJ/mol changes one eightfold at 300 °C. The shared entropies' error can be tenfold too, and isn't in the spread."}, "known_errors": ["Against measurements on small molecules, ωB97M-V missed three of our five marks. Its reaction enthalpies are off by 7 kJ/mol on average (8%) in 27 cases with no transition metal, which passed, and by 20 (24%) in 14 with one, which missed. Its 16 rates of abstraction are off threefold on average, which passed. Its 12 other rates are off twentyfold, and their changes between like cases by 106%, which missed. The worst are its only two of transition metals: Ti(NMe2)4 with NH3 is ten million times too slow, for no known reason, and Fe(CO)4 with H2, which changes spin, 20,000 times too fast. Its 20 activation energies are off by 7 kJ/mol (42%), which missed. In that order CCSD(T), which lacks that Ti case, is off by 6%, 16%, elevenfold, eightfold and 21%. Four more cases have no calculated rate. Nearly all the rates are of silanes and germanes, and none is of Mo, W, Ru, Rh or Ir, nor of an exchange between centres, a silylation, an addition to an oxo or a transfer of O.", "In 47 random cases with a rate, most of them small, a separate search from other random starts gave one over ten times higher in 1 (2%), by 300,000 times, and over ten times lower in 2.", "DFT refines only the potential's lowest saddle for a stage, unless that fails. "], "molecules": {"Pt(MeCp)(CH3)3": {"spin": "singlet", "reacting_bonds": ["Pt–C 2.31 Å, order 0.29; summed over that group's 5 donor atoms, 1.36"], "charges_e": ["Pt +0.49"], "dipole_D": 1.75, "symmetry_number": 1}, "CH3C(O)OH": {"spin": "singlet", "reacting_bonds": ["H–O 0.97 Å, order 0.95"], "dipole_D": 1.77, "symmetry_number": 1}, "Pt(CH3C(O)O)(CH3)3": {"spin": "singlet", "reacting_bonds": ["Pt–O 2.21 Å, order 0.32; summed over that group's 2 donor atoms, 0.64"], "charges_e": ["Pt +0.57"], "dipole_D": 0.41, "symmetry_number": 1}, "MeCpH": {"spin": "singlet", "reacting_bonds": ["H–C 1.11 Å, order 0.92"], "dipole_D": 0.74, "symmetry_number": 1}}, "reaction_enthalpy_at_298_K_kJ_mol": {"ωB97M-V": 51.9, "PW6B95-D3(BJ)": 52.9, "PBE0-D3(BJ)": 53.3, "r²SCAN-D4": 35.3, "range": "18.0 kJ/mol, 37% of their mean size", "signs": "agree"}, "of_which_zero_point_kJ_mol": -2.9, "reaction_entropy_at_298_K_J_mol_K": 12.2, "ωB97M-V_reaction_free_energy_at_1_bar_kJ_mol": {"100 °C": 47.2, "200 °C": 45.7, "300 °C": 44.1, "400 °C": 42.6}, "paths": [{"whole_spin": "singlet", "tries": 128, "path": "The lowest found. A lower one may exist.", "stages": [{"saddle_between": "the reactants' complex and the products' complex, by descents on the potential, whose saddle is like this one", "imaginary_mode_cm-1": "1549i", "enthalpy_over_the_free_reactants_at_298_K_kJ_mol": {"ωB97M-V": 73.6, "PBE0-D3(BJ)": 59.2, "r²SCAN-D4": 34.1, "range": "39.5 kJ/mol, 71% of their mean size", "signs": "agree"}, "of_which_zero_point_kJ_mol": -9.9, "entropy_at_298_K_J_mol_K": -187.9, "parting": ["Pt–C 2.38 Å, order 0.32; summed over that group's 5 donor atoms, 0.68", "H–O 1.24 Å, order 0.43"], "forming": ["Pt–O 2.18 Å, order 0.31; summed over that group's 2 donor atoms, 0.35", "H–C 1.41 Å, order 0.48"], "charge_on_the_first_reactants_atoms_e": 0.11, "structure_Å": "Pt 0.00 0.00 0.00; C -1.04 -1.72 -0.26; H -2.10 -1.56 -0.51; H -0.96 -2.37 0.63; H -0.54 -2.22 -1.11; C -1.39 0.98 -1.09; H -1.27 0.71 -2.15; H -1.26 2.08 -0.99; H -2.42 0.73 -0.78; C -1.17 0.19 1.63; H -2.19 -0.17 1.47; H -0.67 -0.38 2.42; H -1.18 1.27 1.88; C 4.74 0.54 0.82; H 4.80 -0.55 0.68; H 5.56 0.98 0.23; H 4.92 0.76 1.88; C 3.41 1.07 0.37; C 2.83 0.85 -0.94; H 3.43 0.75 -1.86; C 1.55 1.54 -0.94; H 0.99 1.82 -1.84; C 1.33 2.05 0.36; H 0.51 2.70 0.66; C 2.49 1.74 1.15; H 2.60 1.97 2.21; C 2.76 -3.13 1.40; H 2.90 -3.99 0.72; H 3.75 -2.85 1.78; H 2.11 -3.40 2.24; C 2.21 -1.95 0.64; O 1.36 -1.21 1.20; O 2.66 -1.76 -0.54; H 2.61 -0.53 -0.78"}], "lowest_complexes_found": [{"what": "the products' complex", "enthalpy_over_the_free_reactants_at_298_K_kJ_mol": {"ωB97M-V": -31.3, "PW6B95-D3(BJ)": -21.6, "PBE0-D3(BJ)": -22.7, "r²SCAN-D4": -46.5, "range": "24.9 kJ/mol, 82% of their mean size", "signs": "agree"}, "entropy_at_298_K_J_mol_K": -192.4, "parting": ["Pt–C 2.48 Å, order 0.27; summed over that group's 5 donor atoms, 0.47", "H–O 2.67 Å, order 0.00"], "forming": ["Pt–O 2.22 Å, order 0.32; summed over that group's 2 donor atoms, 0.64", "H–C 1.10 Å, order 0.90"], "charge_on_the_first_reactants_atoms_e": 0.29}]}], "rates": {"°C": [100, 200, 300, 400], "log10_rate_constant_cm3_per_molecule_and_s": {"ωB97M-V": [-25.9, -23.8, -22.4, -21.3], "PBE0-D3(BJ)": [-24.2, -22.4, -21.1, -20.3], "r²SCAN-D4": [-21.2, -20.0, -19.1, -18.5], "range": [4.7, 3.8, 3.3, 2.8]}, "ωB97M-V_log10_chance_per_collision": [-16.4, -14.4, -13.0, -11.9], "ωB97M-V_limited_at_300_°C_by": "a saddle", "ωB97M-V_tunnelling_factor_at_the_highest_saddle": [4.5, 2.5, 1.9, 1.6]}, "doubts": ["Some of these results are doubtful; see the notes after them."], "notes_on_the_results": {"doubts": ["The singlet saddle didn't converge in PW6B95-D3(BJ).", "On the potential the singlet saddle's descent towards the reactants stops in a strained form, about 55 kJ/mol over them. The way between the two wasn't sought, so the barrier may be higher."]}, "run_times": ["search over shapes, conformers and spins, with the learned potential OrbMol-v2 (26 atoms): 144 s on 16 vCPUs (AMD EPYC).", "ωB97X-D3(BJ) relaxations and vibrations, and single points in four functionals, in PySCF, 2 runs (20 to 26 atoms): 1,778 to 2,424 s each on 8 vCPUs (AMD EPYC, Intel Xeon).", "search over shapes, conformers and spins, with the learned potential OrbMol-v2, 3 runs (8 to 20 atoms): 22 to 67 s each on 4 vCPUs (AMD EPYC, Intel Xeon).", "ωB97X-D3(BJ) relaxations and vibrations, and single points in four functionals, in PySCF, 2 runs (8 to 14 atoms): 142 to 354 s each on 4 vCPUs (AMD EPYC).", "search for a reaction's path, with the learned potential OrbMol-v2, 2 runs (34 atoms): 994 to 1,095 s each on 16 vCPUs (Intel Xeon).", "ωB97X-D3(BJ) saddle search and vibrations, and single points in four functionals, in PySCF (34 atoms): 8,894 s on 16 vCPUs (AMD EPYC).", "ωB97X-D3(BJ) relaxation of a complex, its vibrations, and single points in four functionals, in PySCF (34 atoms): 6,898 s on 16 vCPUs (Intel Xeon)."]}